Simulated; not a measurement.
{"formula": "Ba2Pd8P", "space_group": "Amm2", "property": "plasma frequency and Fermi velocity", "method": {"name": "r²SCAN", "program": "The DFT code and BoltzTraP2 26.3.1", "known_error": "In our tests on 28 metals, its plasma frequencies missed the measured ones by 13% in the median and were mostly too high, most of all in the magnets Fe and FeSn, at 1.7 and 2.6 times the measured."}, "notes": ["BoltzTraP2 interpolated the bands from 432 irreducible k-points. The sums over the Fermi surface are at 300 K, without spin–orbit coupling. The plasma frequency is Drude's, unscreened. All electrons are taken to have one mean free path λ, which isn't calculated. Correlations that make electrons heavier are left out."], "structure": {"cell": {"a": 4.355, "b": 18.167, "c": 5.412}, "sites": [["Ba", "4d", 0, 0.1205, 0], ["Pd", "2a", 0, 0, 0.4948], ["Pd", "2b", 0.5, 0, 0.8711], ["Pd", "4d", 0, 0.2057, 0.4972], ["Pd", "4e", 0.5, 0.1116, 0.5015], ["Pd", "4e", 0.5, 0.2495, 0.2463], ["P", "2b", 0.5, 0, 0.308]], "relaxed_in": "r²SCAN", "starting_structure": "a guess, made by putting other elements into another crystal's structure, and relaxing or resizing it with learned potentials"}, "values": {"plasma_frequency_eV": 2.89, "rms_fermi_velocity_1e5_m_per_s": 3.84, "resistivity_times_mean_free_path_1e-16_ohm_m2": 23.7, "lowest_plasma_frequency_eV": 1.66, "highest_plasma_frequency_eV": 3.55, "resistivity_times_mean_free_path_along_best_axis_1e-16_ohm_m2": 15.9, "resistivity_times_mean_free_path_along_worst_axis_1e-16_ohm_m2": 64.4}, "ground_state": {"method": "r²SCAN", "program": "dft", "energy_above_hull_meV_per_atom": 0, "magnetic_order": "none"}, "notes_on_the_results": {"notes": ["The plasma frequency is 3.55 eV along a, 3.12 along c and 1.66 along b, with a root mean square of 2.89. On their own k-mesh, these sums have 0.42 states per eV and atom at the Fermi level.", "The resistivity times λ is 15.9 × 10⁻¹⁶ Ω m² along a, 20.9 along c and 64.4 along b, with a harmonic mean of 23.7."]}, "run_times": {"this_property": ["r²SCAN single point with band energies, 5 runs (11 atoms, 240 k-points): from 16 s (bands at 70 k-points) to 43 s (bands at 320 k-points) on 16 vCPUs (AMD EPYC), summing to 2.5 min.", "BoltzTraP2, band interpolation and Boltzmann transport, 3 runs (11 atoms, 5 bands): from 3 s (70 irreducible k-points) to 4 s (432 irreducible k-points) on 4 vCPUs (AMD EPYC), summing to 10 s.", "Together these used 41 vCPU-minutes."]}}